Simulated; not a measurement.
{"formula": "Y3PdZn3Ge2", "space_group": "P-62m", "property": "Bader charges", "method": {"name": "r²SCAN, with Bader's analysis of the density", "program": "our DFT code", "known_error": "In our tests on over 100 crystals, our DFT code's and VASP's mean charges of an element differed by 0.01 e in the median, and by about 0.3 e at most, in perchlorates, where our DFT code's match a calculation with all the electrons."}, "notes": ["A Bader charge is not an oxidation state: in a salt it's usually smaller, and in an alloy it also counts how the atoms share the space.", "Our own script averages the atoms' charges, and gives any maximum of the density on a bond between two like atoms of a non-metal or metalloid to those atoms.", "Electrons between the atoms, as in an electride, count as an atom's unless the density has a maximum there."], "structure": {"cell": {"a": 6.946, "c": 4.215}, "sites": [["Y", "3f", 0.4143, 0, 0], ["Pd", "1a", 0, 0, 0], ["Zn", "3g", 0.7647, 0, 0.5], ["Ge", "2d", "1/3", "2/3", 0.5]], "relaxed_in": "r²SCAN", "starting_structure": "a guess, made by putting other elements into another crystal's structure, and relaxing or resizing it with learned potentials"}, "values": {"mean_charges_e": {"Y": 1.64, "Pd": -1.36, "Zn": -0.11, "Ge": -1.62}, "mean_basin_volumes_Å3": {"Y": 15.8, "Pd": 23.5, "Zn": 17.1, "Ge": 26.9}}, "ground_state": {"method": "r²SCAN", "program": "our DFT code", "energy_above_hull_meV_per_atom": 0, "magnetic_order": "none"}, "run_times": {"this_property": ["Our DFT code, r²SCAN single point with Bader charges (9 atoms, 588 k-points): 31 s on 4 vCPUs (AMD EPYC)."]}}